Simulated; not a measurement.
{"material": "Pnma NiGe(101) on P4₁2₁2 TeO₂(110)", "family": "metals on semiconductors and insulators", "design": {"substrate": "TeO2", "film": "NiGe", "fit": 1}, "method": "One abrupt interface between two stoichiometric slabs in vacuum, at 0 K, with the film strained to the substrate. Indices are on the axes of each space group's standard setting. Each crystal was relaxed beforehand in r²SCAN+rVV10 in VASP. The learned potential PET-MAD ranked its faces and endings, and with D3 chose the arrangement, and but for magnetic metals and some other magnets set the film's thinning and inner displacements and each slab's far face, which DFT holds as they are. r²SCAN+rVV10 in our DFT code (PAW, 480 eV, dipole correction) relaxed up to 6 Å on each side of the interface, and the same atoms of each slab alone, for up to three pairs of endings. The values are those of the pair with the highest work of separation less the cost of its two cuts, which is the potential's less what the bare slabs gain in DFT. Band edges are those of the unstrained bulk crystals in HSE06, plus any spin–orbit shift from r²SCAN in VASP, lined up by the atoms' potentials in each slab's middle, and followed to the interface along any field there.", "check_against_measurements": {"summary": "The barriers were compared with published measurements on 249 pairs, whatever face was measured and with a pair's two barriers related by its measured gap, and were 0.45 eV off for electrons and 0.53 for holes (root mean square), with the largest misses on wide gaps. Their differences between two substrates under one metal beat predicting none, though for electrons only narrowly without the gaps of over 5 eV, but those between two metals on one substrate didn't: they were 0.44 eV off against 0.38, though 70% of those measured at 0.2 eV or more had the right sign. The works were compared with those of 62 pairs, mostly from liquid drops on ceramics or glass and then raised by 28% (the median by which the solid metals' calculated surface energies exceed their liquids' measured surface tensions), and were 0.76 J/m² too high on average, most of all on nitrides, SiC and diamond, and their differences were worse than predicting none (1.04 against 0.54 J/m²). The dipole is unchecked. Where two metals' barriers were calculated to differ by 0.65 eV or more, the measured difference was typically a third of that, so a ranking of metals is the calculation's, and may not hold in real contacts. The 25 electron barriers that were calculated at 0.6 eV or less, with 1.5 eV or more for holes, were 0.5 eV too low on average. About a fifth of the library was added after this comparison: most of its magnets, ordered alloys and semimetals, every crystal of over 24 atoms, and those with Pr, Nd or a noble gas. Eleven electron barriers with those metals, seven of them Cr's, were then 0.77 eV off, or 0.43 without Cr on BN, which was 2.2 eV too low. Three more were stopped unfinished.", "properties": {"electron barrier": {"bar": "missed, with an error in a change of substrate of 0.63 eV, against a bar of 0.40 and 1.31 for predicting no change", "least_change_taken_as_resolved": "0.65 eV"}, "hole barrier": {"bar": "missed, with an error in a change of substrate of 0.80 eV, against a bar of 0.40 and 1.71 for predicting no change", "least_change_taken_as_resolved": "0.8 eV"}}, "failed": {"a barrier's change between two metals on one substrate": "an error of 0.44 eV, against a bar of 0.40 and 0.38 for predicting no change", "work of separation": "an error in a change of 1.04 J/m², against a bar of 0.45 and 0.54 for predicting no change"}}, "known_limit": "Against measurements of liquid metals on crystals with a gap, this method's works of separation did worse than predicting no change. They are those of ideal, clean faces, and can be many times the measured ones, above all on diamond, SiC and nitrides.", "warnings": ["Nothing tests how far the two crystals would react in time, or whether this interface could be grown. Other faces, endings or oxygen contents can give very different values."], "caution": "Some of these results are doubtful; see the notes after them.", "substrate": {"formula": "TeO2", "space_group": "P4_12_12", "lattice_lengths_A": [4.776, 4.776, 7.6], "face": "(110)", "cells_in_the_ending": 1, "outer_planes_before_relaxing": "O, Te₂ at 0.5 Å, O at 0.8 Å, O₂ at 1.7 Å (the cut goes through a plane of TeO₂, and leaves it partly filled, with O)", "on_the_relaxed_bare_face": "each element's outermost atom lies at a depth of 0.0 Å for O and 0.8 Å for Te", "hse06_gap_eV": 4.13, "r2scan_rvv10_gap_without_spin_orbit_coupling_eV": 3.46, "spin_orbit_coupling_included": true, "bare_ionisation_energy_eV": 6.51, "bare_electron_affinity_eV": 2.39}, "film": {"formula": "NiGe", "space_group": "Pnma", "lattice_lengths_A": [5.315, 3.426, 5.777], "face": "(101)", "cells_in_the_ending": 1, "outer_planes_before_relaxing": "Ni₂Ge, Ge at 0.8 Å, Ge at 1.6 Å, Ni₂Ge at 2.4 Å", "on_the_relaxed_bare_face": "each element's outermost atom lies at a depth of 0.0 Å for Ge and 0.2 Å for Ni", "note": "The lattice lengths are the unstrained crystal's, and the bare levels the strained film's.", "bare_work_function_eV": 4.72}, "fit": "2 cells of NiGe(101) on 1 of TeO₂(110), with [010] along [1-10], in 51.3 Å² and 120 atoms; the film is strained by −1.4% and −3.2% in the plane and +1.5% along its normal", "values": {"electron_barrier_eV": 2.12, "hole_barrier_eV": 2.01, "work_of_separation_J_per_m2": 1.3, "shortest_distance_across_A": 1.83, "interface_dipole_eV": 0.22}, "standard_errors": {}, "definitions": {"electron_barrier_eV": "The substrate's conduction edge less the Fermi level.", "hole_barrier_eV": "The Fermi level less the substrate's valence edge.", "work_of_separation_J_per_m2": "The energy to part the interface into two relaxed slabs, with the film still strained.", "shortest_distance_across_A": "The shortest distance between an atom of the substrate and one of the film.", "interface_dipole_eV": "How far joining raises the film's levels against the substrate's, from where a common vacuum level puts them."}, "search": ["the learned potential PET-MAD, with D3's dispersion, relaxed 64 placings of 4 pairs of endings, and has a work of separation of 1.31 J/m² for this one", "TeO₂ ends, before relaxing and in one cell of its face, in O, Te₂ at 0.5 Å, O at 0.8 Å, O₂ at 1.7 Å (the cut goes through a plane of TeO₂, and leaves it partly filled, with O)", "NiGe ends, before relaxing and in one cell of its face, in Ni₂Ge, Ge at 0.8 Å, Ge at 1.6 Å, Ni₂Ge at 2.4 Å"], "other_endings": ["in the same DFT with TeO₂ ending in Te₂, O₂ at 0.4 Å, O₂ at 1.3 Å, O₂ at 2.0 Å (the cut goes through a plane of Te₄, and leaves it partly filled, with Te₂), which ranks 0.26 J/m² behind: electron barrier 2.08 eV, hole barrier 2.04 eV, dipole +0.69 eV and work of separation 0.96 J/m², with a bare ionisation energy of 6.07 eV for TeO₂ and Ge–O nearest across (its joined cell's furthest atom, of O, moved 1.83 Å; less sure, for a rearranged joined cell and the start of a reaction or of mixing)", "in the same DFT with TeO₂ ending in Te₂, O₂ at 0.4 Å, O₂ at 1.3 Å, O₂ at 2.0 Å (the cut goes through a plane of Te₄, and leaves it partly filled, with Te₂) and NiGe ending in Ge, Ni₂Ge at 0.8 Å, Ni₂Ge at 2.3 Å, which ranks 0.42 J/m² behind: electron barrier 2.47 eV, hole barrier 1.66 eV, dipole +0.54 eV and work of separation 0.58 J/m², with a bare ionisation energy of 6.07 eV for TeO₂, a bare work function of 4.95 eV for NiGe and Ge–O nearest across (its joined cell's furthest atom, of O, moved 1.48 Å; less sure, for a rearranged joined cell)"], "bonding": "shortest distance across 1.83 Å (Ni–O, the film's atom first); contacts within 1.17 times their covalent radii and 0.7 Å of both atoms' shortest: Ni–O 3.9 per nm² at 1.83–1.89 Å, Ni–Te 3.9 per nm² at 2.43–2.78 Å", "structure": {"cell_A": [[6.754, 0.0, 0.0], [0.0, 7.6, 0.0], [0.0, 0.0, 46.08]], "symbols": "O Te Te O O O O O O O Te Te Te Te O O O O O O O O Te Te Te Te O O O O O O O O Te Te Te Te O O O O O O O O Te Te Te Te O O O O O O O O Te Te Te Te O O O O O O O Te Te O Ni Ni Ge Ge Ge Ge Ni Ni Ni Ni Ge Ge Ge Ge Ni Ni Ni Ni Ge Ge Ge Ge Ni Ni Ni Ni Ge Ge Ge Ge Ni Ni Ni Ni Ge Ge Ge Ge Ni Ni Ni Ni Ge Ge Ge Ge Ni Ni", "substrate_atoms": 72, "positions_from_the_learned_potential_A": [[5.14, 2.94, 6.51], [3.64, 2.23, 7.21], [6.25, 7.58, 7.31], [4.35, 0.4, 7.51], [0.32, 1.21, 8.43], [6.2, 6.06, 8.38], [2.92, 5.31, 9.22], [3.8, 2.48, 9.11], [1.27, 3.25, 9.99], [5.36, 4.21, 10.24], [3.27, 3.94, 10.37], [0.09, 1.89, 10.51], [6.54, 5.65, 10.46], [3.31, 7.56, 10.64], [5.35, 7.08, 10.86], [1.26, 0.44, 10.94], [3.74, 1.36, 11.85], [2.92, 6.15, 11.85], [6.38, 5.25, 12.56], [0.41, 2.4, 12.52], [4.71, 3.31, 13.48], [2.04, 4.29, 13.48], [0.0, 3.8, 13.73], [3.53, 1.9, 13.88], [3.22, 5.7, 13.88], [0.0, 0.0, 14.04], [2.04, 7.11, 14.29], [4.71, 0.49, 14.29], [0.41, 1.41, 15.22], [6.35, 6.19, 15.22], [2.97, 5.21, 15.92], [3.78, 2.39, 15.92], [1.34, 3.31, 16.85], [5.42, 4.29, 16.85], [3.38, 3.8, 17.11], [0.15, 1.9, 17.26], [6.6, 5.7, 17.26], [3.38, 0.0, 17.42], [5.42, 7.11, 17.67], [1.34, 0.49, 17.67], [3.78, 1.41, 18.6], [2.97, 6.19, 18.6], [6.35, 5.21, 19.3], [0.41, 2.39, 19.3], [4.71, 3.31, 20.23], [2.04, 4.29, 20.23], [0.0, 3.8, 20.48], [3.53, 1.9, 20.64], [3.22, 5.7, 20.64], [0.0, 0.0, 20.79], [2.04, 7.11, 21.05], [4.71, 0.49, 21.05], [0.4, 1.38, 22.01], [6.35, 6.12, 21.91], [2.92, 5.16, 22.68], [3.78, 2.37, 22.69], [1.34, 3.27, 23.76], [5.41, 4.3, 23.58], [3.4, 3.8, 23.91], [0.1, 1.89, 24.18], [6.58, 5.77, 23.99], [3.32, 0.16, 24.06], [5.4, 7.21, 24.24], [1.28, 0.44, 24.5], [3.74, 1.34, 25.4], [3.13, 6.16, 25.25], [6.21, 5.35, 26.03], [0.12, 2.47, 26.17], [3.76, 4.67, 27.48], [0.78, 4.18, 26.85], [3.83, 6.51, 27.04], [2.05, 6.9, 27.57], [5.18, 7.15, 39.38], [3.49, 3.39, 39.31], [5.18, 1.8, 39.57], [5.18, 4.92, 38.8], [3.49, 6.95, 37.86], [3.49, 2.42, 37.22], [5.18, 0.84, 37.01], [3.49, 4.71, 36.99], [5.18, 3.05, 35.57], [3.49, 6.92, 35.51], [5.18, 5.31, 35.42], [5.18, 0.81, 34.71], [3.48, 2.85, 33.91], [3.48, 5.95, 33.2], [5.16, 4.33, 33.14], [3.48, 0.61, 33.03], [5.29, 6.54, 31.69], [3.49, 2.82, 31.57], [5.19, 1.22, 31.42], [5.22, 4.28, 30.81], [3.5, 6.33, 30.18], [3.51, 1.88, 29.18], [5.09, 0.21, 29.29], [3.54, 4.14, 29.23], [1.8, 7.15, 39.38], [0.11, 3.39, 39.31], [1.8, 1.8, 39.57], [1.8, 4.92, 38.8], [0.11, 6.95, 37.86], [0.11, 2.42, 37.22], [1.8, 0.84, 37.01], [0.11, 4.71, 36.99], [1.8, 3.05, 35.57], [0.11, 6.92, 35.51], [1.8, 5.31, 35.42], [1.8, 0.81, 34.71], [0.11, 2.85, 33.91], [0.12, 5.92, 33.3], [1.81, 4.32, 33.1], [0.12, 0.61, 33.05], [1.67, 6.53, 31.63], [0.13, 2.81, 31.58], [1.79, 1.2, 31.34], [1.79, 4.28, 30.75], [0.08, 6.29, 29.75], [0.09, 1.74, 29.08], [1.87, 0.2, 29.22], [0.1, 4.02, 29.17]], "relaxed_positions_A": [[5.14, 2.94, 6.51], [3.64, 2.23, 7.21], [6.25, 7.58, 7.31], [4.35, 0.4, 7.51], [0.32, 1.21, 8.43], [6.2, 6.06, 8.38], [2.92, 5.31, 9.22], [3.8, 2.48, 9.11], [1.27, 3.25, 9.99], [5.36, 4.21, 10.24], [3.27, 3.94, 10.37], [0.09, 1.89, 10.51], [6.54, 5.65, 10.46], [3.31, 7.56, 10.64], [5.35, 7.08, 10.86], [1.26, 0.44, 10.94], [3.74, 1.36, 11.85], [2.92, 6.15, 11.85], [6.38, 5.25, 12.56], [0.41, 2.4, 12.52], [4.71, 3.31, 13.48], [2.04, 4.29, 13.48], [0.0, 3.8, 13.73], [3.53, 1.9, 13.88], [3.22, 5.7, 13.88], [0.0, 0.0, 14.04], [2.04, 7.11, 14.29], [4.71, 0.49, 14.29], [0.41, 1.41, 15.22], [6.35, 6.19, 15.22], [2.97, 5.21, 15.92], [3.78, 2.39, 15.92], [1.34, 3.31, 16.85], [5.42, 4.29, 16.85], [3.38, 3.8, 17.11], [0.15, 1.9, 17.26], [6.6, 5.7, 17.26], [3.38, 0.0, 17.42], [5.42, 7.11, 17.67], [1.34, 0.49, 17.67], [3.78, 1.41, 18.6], [2.97, 6.19, 18.6], [6.35, 5.21, 19.3], [0.41, 2.39, 19.3], [4.71, 3.31, 20.23], [2.04, 4.29, 20.23], [0.0, 3.8, 20.48], [3.53, 1.9, 20.64], [3.22, 5.7, 20.64], [0.0, 0.0, 20.79], [2.04, 7.11, 21.05], [4.71, 0.49, 21.05], [0.41, 1.37, 22.01], [6.34, 6.12, 21.89], [2.9, 5.16, 22.68], [3.75, 2.34, 22.75], [1.33, 3.28, 23.81], [5.39, 4.31, 23.52], [3.42, 3.82, 23.9], [0.09, 1.89, 24.14], [6.57, 5.76, 23.94], [3.3, 0.1, 24.06], [5.39, 7.19, 24.19], [1.28, 0.45, 24.5], [3.72, 1.02, 25.61], [3.13, 6.1, 25.2], [6.17, 5.33, 25.97], [0.03, 2.47, 26.15], [3.7, 4.77, 27.42], [0.73, 4.17, 26.79], [3.78, 6.63, 26.98], [2.0, 6.96, 27.48], [5.12, 7.23, 39.3], [3.43, 3.46, 39.23], [5.12, 1.88, 39.49], [5.12, 5.0, 38.71], [3.43, 7.03, 37.77], [3.43, 2.49, 37.14], [5.12, 0.91, 36.93], [3.43, 4.78, 36.91], [5.12, 3.12, 35.49], [3.43, 7.0, 35.43], [5.12, 5.39, 35.33], [5.12, 0.88, 34.62], [3.42, 2.92, 33.83], [3.42, 6.03, 33.11], [5.1, 4.4, 33.04], [3.42, 0.69, 32.93], [5.25, 6.65, 31.57], [3.41, 2.91, 31.49], [5.13, 1.33, 31.28], [5.15, 4.37, 30.73], [3.42, 6.44, 30.1], [3.43, 1.95, 29.03], [5.03, 0.25, 29.15], [3.5, 4.22, 29.15], [1.74, 7.23, 39.3], [0.05, 3.46, 39.23], [1.74, 1.88, 39.49], [1.74, 5.0, 38.71], [0.05, 7.03, 37.77], [0.05, 2.49, 37.14], [1.74, 0.91, 36.93], [0.05, 4.78, 36.91], [1.74, 3.12, 35.49], [0.05, 7.0, 35.43], [1.74, 5.39, 35.33], [1.74, 0.88, 34.62], [0.06, 2.92, 33.83], [0.05, 6.0, 33.22], [1.76, 4.4, 33.01], [0.06, 0.69, 32.95], [1.59, 6.63, 31.54], [0.07, 2.9, 31.51], [1.72, 1.3, 31.22], [1.73, 4.37, 30.65], [0.02, 6.33, 29.65], [-0.01, 1.82, 28.91], [1.76, 0.28, 29.11], [0.04, 4.06, 29.12]], "largest_force_eV_per_A": 0.131}, "notes_on_the_results": {"warnings": ["TeO₂'s bare levels, and so the dipole, are those of its partly filled plane, and may be far from a real surface's. So may the line-up, where the crystals hardly bond.", "The joined cell has rearranged, moving an atom of O in TeO₂ by 1.8 Å, and another search could end elsewhere.", "The crystals have begun to react or mix, and the values include that. These atoms have lost at least half of their shortest bonds to their own crystal, and are bonded to the other: 1 O of TeO₂ (from Te to Ni)."]}, "run_times": ["structure search with the learned potential PET-MAD and D3 (120 atoms): 676 s on 16 vCPUs (AMD EPYC).", "r²SCAN+rVV10 potentials and edges of a bulk crystal in our DFT code (12 atoms): 5 s on 16 vCPUs (AMD EPYC).", "HSE06 band edges of a bulk crystal in our DFT code (12 atoms): 10 s on 16 vCPUs (AMD EPYC).", "r²SCAN+rVV10 relaxation of a slab in our DFT code, 7 runs (48 to 120 atoms): 67 to 1,065 s each on 16 vCPUs (AMD EPYC, Intel Xeon).", "r²SCAN+rVV10 single point of a slab in our DFT code, 7 runs (48 to 120 atoms): 51 to 331 s each on 16 vCPUs (AMD EPYC, Intel Xeon)."]}